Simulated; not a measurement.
{"material": "Pnma Sb₂S₃(100) on Pnma Sb₂Se₃(100)", "family": "junctions of semiconductors and insulators", "design": {"substrate": "Sb2Se3", "film": "Sb2S3", "fit": 1}, "method": "One abrupt interface between two stoichiometric slabs in vacuum, at 0 K, with the film strained to the substrate. Indices are on the axes of each space group's standard setting. Each crystal was relaxed beforehand in r²SCAN+rVV10 in VASP. The learned potential PET-MAD ranked its faces and endings, and with D3 chose the arrangement, and but for magnetic metals and some other magnets set the film's thinning and inner displacements and each slab's far face, which DFT holds as they are. r²SCAN+rVV10 in our DFT code (PAW, 480 eV, dipole correction) relaxed up to 6 Å on each side of the interface, and the same atoms of each slab alone, for up to three pairs of endings. The values are those of the pair with the highest work of separation less the cost of its two cuts, which is the potential's less what the bare slabs gain in DFT. Band edges are those of the unstrained bulk crystals in HSE06, plus any spin–orbit shift from r²SCAN in VASP, lined up by the atoms' potentials in each slab's middle, and followed to the interface along any field there.", "check_against_measurements": {"summary": "The valence offsets were compared with published measurements on 103 pairs, whatever face was measured, and the conduction offsets on 40, many of them derived from measured gaps. They were 0.91 and 0.93 eV off (root mean square). Half of the valence offsets were within 0.38 eV, but 19 missed by over 1 eV, and the worst by 3.9 eV. Sorted afterwards, those with a face that is said to be made neutral by a partly filled plane, or with a warning of a field, did no better than predicting no change, and those with a gap of over 6 eV were about 1.2 eV off. The work and the dipole are unchecked. About a fifth of the library was added after this comparison: most of its magnets, ordered alloys and semimetals, every crystal of over 24 atoms, and those with Pr, Nd or a noble gas.", "properties": {"valence offset": {"bar": "missed, with a mean error in a change of 0.92 eV, against a bar of 0.35 and 1.76 for predicting no change", "least_change_taken_as_resolved": "0.95 eV"}, "conduction offset": {"bar": "missed, with a mean error in a change of 0.70 eV, against a bar of 0.35 and 1.42 for predicting no change", "least_change_taken_as_resolved": "0.95 eV"}}}, "warnings": ["Nothing tests how far the two crystals would react in time, or whether this interface could be grown. Other faces, endings or oxygen contents can give very different values."], "substrate": {"formula": "Sb2Se3", "space_group": "Pnma", "lattice_lengths_A": [11.993, 3.991, 11.636], "face": "(100)", "cells_in_the_ending": 1, "outer_planes_before_relaxing": "Se, SbSe at 0.9 Å, SbSe at 2.0 Å, SbSe at 3.0 Å", "on_the_relaxed_bare_face": "each element's outermost atom lies at a depth of 0.0 Å for Se and 0.9 Å for Sb", "hse06_gap_eV": 1.34, "r2scan_rvv10_gap_without_spin_orbit_coupling_eV": 1.12, "spin_orbit_coupling_included": true, "bare_ionisation_energy_eV": 5.47, "bare_electron_affinity_eV": 4.13}, "film": {"formula": "Sb2S3", "space_group": "Pnma", "lattice_lengths_A": [11.443, 3.839, 11.22], "face": "(100)", "cells_in_the_ending": 1, "outer_planes_before_relaxing": "S, SbS at 0.8 Å, SbS at 1.9 Å, SbS at 2.8 Å", "on_the_relaxed_bare_face": "each element's outermost atom lies at a depth of 0.0 Å for S and 0.6 Å for Sb", "note": "The lattice lengths are the unstrained crystal's, and the bare levels the strained film's.", "hse06_gap_eV": 1.78, "r2scan_rvv10_gap_without_spin_orbit_coupling_eV": 1.47, "spin_orbit_coupling_included": true, "bare_ionisation_energy_eV": 5.86, "bare_electron_affinity_eV": 4.07}, "fit": "1 cell of Sb₂S₃(100) on 1 of Sb₂Se₃(100), with [010] along [010], in 46.4 Å² and 80 atoms; the film is strained by +4.0% and +3.7% in the plane and −2.4% along its normal", "values": {"valence_offset_eV": -0.27, "conduction_offset_eV": 0.17, "work_of_separation_J_per_m2": 0.43, "shortest_distance_across_A": 3.49, "interface_dipole_eV": 0.12, "alignment": "straddling (type I), with the lower conduction edge in Sb₂Se₃ and the higher valence edge in Sb₂Se₃"}, "standard_errors": {}, "definitions": {"valence_offset_eV": "The film's valence edge less the substrate's.", "conduction_offset_eV": "The film's conduction edge less the substrate's.", "work_of_separation_J_per_m2": "The energy to part the interface into two relaxed slabs, with the film still strained.", "shortest_distance_across_A": "The shortest distance between an atom of the substrate and one of the film.", "interface_dipole_eV": "How far joining raises the film's levels against the substrate's, from where a common vacuum level puts them."}, "search": ["the learned potential PET-MAD, with D3's dispersion, relaxed 32 placings, and has a work of separation of 0.42 J/m² for this one", "Sb₂Se₃ ends, before relaxing and in one cell of its face, in Se, SbSe at 0.9 Å, SbSe at 2.0 Å, SbSe at 3.0 Å", "Sb₂S₃ ends, before relaxing and in one cell of its face, in S, SbS at 0.8 Å, SbS at 1.9 Å, SbS at 2.8 Å"], "other_endings": [], "bonding": "shortest distance across 3.49 Å (Sb–Se, the film's atom first); contacts within 1.17 times their covalent radii and 0.7 Å of both atoms' shortest: none", "structure": {"cell_A": [[3.991, 0.0, 0.0], [0.0, 11.636, 0.0], [0.0, 0.0, 60.48]], "symbols": "Se Sb Se Se Sb Sb Se Se Sb Se Se Sb Se Se Sb Sb Se Se Sb Se Se Sb Se Se Sb Sb Se Se Sb Se Se Sb Se Se Sb Sb Se Se Sb Se S Sb S S Sb Sb S S Sb S S Sb S S Sb Sb S S Sb S S Sb S S Sb Sb S S Sb S S Sb S S Sb Sb S S Sb S", "substrate_atoms": 40, "positions_from_the_learned_potential_A": [[0.99, 2.22, 7.51], [2.99, 0.53, 8.38], [2.99, 5.28, 8.32], [1.0, 10.08, 9.5], [0.99, 4.04, 9.57], [2.99, 7.88, 10.49], [2.99, 1.49, 10.76], [0.99, 6.42, 11.59], [0.99, 11.21, 11.83], [2.99, 9.39, 12.66], [1.0, 3.57, 13.61], [2.99, 5.38, 14.39], [2.99, 0.63, 14.6], [1.0, 7.3, 15.49], [1.0, 2.0, 15.77], [2.99, 9.64, 16.49], [2.99, 4.33, 16.77], [1.0, 11.0, 17.66], [1.0, 6.26, 17.87], [2.99, 8.07, 18.65], [1.0, 2.25, 19.61], [2.99, 0.44, 20.39], [2.99, 5.18, 20.6], [1.0, 10.15, 21.49], [1.0, 3.82, 21.77], [2.99, 7.81, 22.49], [2.99, 1.49, 22.77], [1.0, 6.45, 23.66], [1.0, 11.2, 23.87], [2.99, 9.39, 24.65], [1.01, 3.59, 25.63], [3.01, 5.38, 26.43], [3.01, 0.64, 26.61], [1.01, 7.31, 27.54], [1.01, 2.0, 27.78], [3.01, 9.64, 28.53], [3.01, 4.31, 28.8], [1.01, 11.01, 29.69], [1.0, 6.23, 29.91], [3.0, 8.03, 30.68], [3.07, 8.09, 52.97], [1.07, 6.43, 52.35], [1.07, 10.96, 52.24], [3.07, 4.56, 51.34], [3.07, 9.85, 51.13], [1.07, 2.25, 50.45], [1.07, 7.25, 50.07], [3.07, 0.96, 49.46], [3.06, 5.52, 49.09], [1.07, 3.76, 48.47], [3.07, 9.64, 47.43], [1.07, 11.37, 46.8], [1.06, 6.82, 46.52], [3.07, 1.52, 45.78], [3.06, 8.05, 45.5], [1.07, 3.89, 44.82], [1.07, 10.44, 44.55], [3.07, 5.13, 43.8], [3.06, 0.57, 43.53], [1.07, 2.3, 42.89], [3.07, 8.14, 41.84], [1.08, 6.4, 41.22], [1.08, 10.97, 40.94], [3.07, 4.63, 40.18], [3.07, 9.74, 39.91], [1.07, 2.26, 39.23], [1.08, 7.35, 38.96], [3.07, 1.01, 38.22], [3.07, 5.57, 37.93], [1.07, 3.85, 37.3], [3.01, 9.67, 36.26], [0.95, 11.41, 35.64], [1.04, 6.84, 35.33], [3.03, 1.53, 34.6], [3.04, 8.09, 34.33], [1.01, 3.88, 33.62], [1.02, 10.46, 33.38], [3.01, 5.12, 32.61], [3.05, 0.57, 32.35], [1.03, 2.3, 31.68]], "relaxed_positions_A": [[0.99, 2.22, 7.51], [2.99, 0.53, 8.38], [2.99, 5.28, 8.32], [1.0, 10.08, 9.5], [0.99, 4.04, 9.57], [2.99, 7.88, 10.49], [2.99, 1.49, 10.76], [0.99, 6.42, 11.59], [0.99, 11.21, 11.83], [2.99, 9.39, 12.66], [1.0, 3.57, 13.61], [2.99, 5.38, 14.39], [2.99, 0.63, 14.6], [1.0, 7.3, 15.49], [1.0, 2.0, 15.77], [2.99, 9.64, 16.49], [2.99, 4.33, 16.77], [1.0, 11.0, 17.66], [1.0, 6.26, 17.87], [2.99, 8.07, 18.65], [1.0, 2.25, 19.61], [2.99, 0.44, 20.39], [2.99, 5.18, 20.6], [1.0, 10.15, 21.49], [1.0, 3.82, 21.77], [2.99, 7.81, 22.49], [2.99, 1.49, 22.77], [1.0, 6.45, 23.66], [1.0, 11.2, 23.87], [2.99, 9.39, 24.65], [1.01, 3.57, 25.62], [3.01, 5.38, 26.41], [3.0, 0.64, 26.6], [1.01, 7.3, 27.54], [1.01, 1.99, 27.78], [3.01, 9.64, 28.52], [3.01, 4.33, 28.79], [1.01, 11.02, 29.68], [1.0, 6.24, 29.91], [3.0, 8.07, 30.67], [3.07, 8.1, 52.95], [1.07, 6.43, 52.33], [1.07, 10.96, 52.22], [3.07, 4.56, 51.32], [3.06, 9.86, 51.11], [1.07, 2.25, 50.43], [1.07, 7.26, 50.05], [3.07, 0.96, 49.44], [3.06, 5.52, 49.07], [1.07, 3.76, 48.45], [3.07, 9.65, 47.41], [1.07, 11.38, 46.79], [1.06, 6.82, 46.5], [3.07, 1.52, 45.76], [3.06, 8.05, 45.48], [1.07, 3.9, 44.8], [1.07, 10.44, 44.53], [3.07, 5.14, 43.78], [3.06, 0.58, 43.51], [1.07, 2.3, 42.87], [3.07, 8.14, 41.82], [1.08, 6.41, 41.2], [1.08, 10.97, 40.92], [3.07, 4.64, 40.17], [3.07, 9.75, 39.89], [1.07, 2.26, 39.21], [1.08, 7.36, 38.94], [3.07, 1.02, 38.2], [3.07, 5.58, 37.91], [1.07, 3.85, 37.28], [3.01, 9.66, 36.26], [0.92, 11.41, 35.63], [1.04, 6.81, 35.31], [3.03, 1.52, 34.6], [3.04, 8.08, 34.32], [1.01, 3.89, 33.62], [1.01, 10.46, 33.36], [3.02, 5.14, 32.6], [3.06, 0.57, 32.33], [1.03, 2.31, 31.68]], "largest_force_eV_per_A": 0.015}, "run_times": ["structure search with the learned potential PET-MAD and D3 (80 atoms): 210 s on 16 vCPUs (AMD EPYC).", "r²SCAN+rVV10 potentials and edges of a bulk crystal in our DFT code, 2 runs (20 atoms): 6 to 27 s each on 16 vCPUs (AMD EPYC).", "HSE06 band edges of a bulk crystal in our DFT code, 2 runs (20 atoms): 18 to 43 s each on 16 vCPUs (AMD EPYC).", "r²SCAN+rVV10 relaxation of a slab in our DFT code, 3 runs (40 to 80 atoms): 46 to 137 s each on 16 vCPUs (AMD EPYC, Intel Xeon).", "r²SCAN+rVV10 single point of a slab in our DFT code, 3 runs (40 to 80 atoms): 19 to 75 s each on 16 vCPUs (AMD EPYC)."]}